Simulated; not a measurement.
{"property": "how strain changes a point defect's energies", "host": "zinc-blende BAs", "formula": "BAs", "defect": "Be on a site of B paired with a vacancy of B", "symbol": "Be_B–v_B", "method": "Plane-wave PAW DFT, in a supercell of 256 sites with one k-point away from Γ, Gaussian smearing of 0.01 eV and no symmetry, at 0 K and without vibrations, dispersion or spin–orbit coupling. Each charge starts from its own lowest site, structure and spin, which a search of many sites, rebonded shapes and random moves had found in r²SCAN and HSE06, without strain and with an older build. Other low shapes or spins were tried again here, and any that came lower was taken. HSE06 relaxed the atoms to 0.005 eV/Å without strain, and to 0.01 at each strain of the series. DD-r²SCAN, r²SCAN and HSEsol each moved the atoms again, without strain. Each method has its own lattice and elastic constants, and its cutoff's middle is 390 eV in HSE06, 450 eV in DD-r²SCAN, 450 eV in r²SCAN and 570 eV in HSEsol. DD-r²SCAN is a dielectric-dependent global hybrid on r²SCAN, whose 10.7% of exact exchange is the inverse of r²SCAN's optical permittivity. G₀W₀ gives only the slope of the host's gap, on r²SCAN's orbitals and lattice and among 6×6×6 k-points. Each relaxed cell was searched for lower electronic states, with an open shell's net spin held. A strained one starts from the unstrained structure and magnetic order, so another form may come lower under strain. Dipoles come from the stress less the perfect supercell's, averaged over the defect's own symmetry. Charged formation energies have Kumagai and Oba's correction, with r²SCAN's static permittivity and its slope in the strain. Their dipoles take the band edge's own slope, in place of the program's estimated offset.", "known_error": "Against measurements, and as a share of their mean size, HSE06 missed the volumes of 12 dopants in Si, Ge, GaAs and diamond by 20% on average, the pressure shifts of 16 levels in Si, Ge, GaAs and InP by 19%, and the traceless dipoles of 6 defects in Si and diamond by 26%, with every clear sign right. Most of those levels' shifts are largely the band's own. No other host was checked, and so no oxide or nitride.", "definitions": "Strain and stress are positive in tension. The conventional cell's a lies along x and its b in the plane of x and y, and tensors are listed as xx, yy, zz, yz, xz and xy. The elastic dipole is minus the formation energy's slope in the strain, with the atoms' chemical potentials fixed. The relaxation volume is that energy's slope in the pressure, where 1 Å³ is 6.24 meV/GPa. It's the crystal's change of volume at a fixed number of sites. An atom's listed neighbours are only its nearest, and may leave out bonds that are over about a tenth longer. So these volumes and the series leave out the new site that a vacancy's atom may take elsewhere, which its formation volume and enthalpy would include. A charged defect's values depend on where its electrons go, and have the Fermi level tied to the valence band's top unless they name the conduction band. Where a strain splits either edge, dipoles and slopes take its mean, while the series takes the highest valence state and the lowest conduction one. Under biaxial strain the crystal is a film on the named plane with a free face, and under uniaxial stress a bar along the named direction with free sides, both by linear elasticity. Slopes are for the printed orientation under each equivalent plane or direction. The series takes at each sign the one that lowers the energy most, as if the defect could turn. Each charge is oriented and turned by itself, so the difference of two charges' printed slopes needn't be a level's.", "notes": ["At the charge 0: Another spin lay close in the search, so the spin is uncertain.", "At the charge -1: Another spin lay close in the search, so the spin is uncertain.", "At the charge -2: Another spin lay close in the search, so the spin is uncertain.", "At the charge -2: In the search this pair lay above its separated parts at every Fermi level, so it isn't bound, and would last only while they can't move.", "By the search it can also take the charge -3, at which it wasn't strained.", "r²SCAN has no value for the charge 0, since its spin was shared out differently.", "HSEsol has no value for the charge 0, since its spin was shared out differently.", "At a volume change of -1.5% in HSE06, the charge 0 may have changed its form, as its spin moved.", "At a biaxial strain of -2% in HSE06, the charge 0 may have changed its form, as its spin moved.", "At a biaxial strain of -1% in HSE06, the charge 0 may have changed its form, as its spin moved and its energy is 30 meV lower than the stresses account for.", "At a biaxial strain of +1% in HSE06, the charge 0 may have changed its form, as its spin moved.", "At a biaxial strain of +2% in HSE06, the charge 0 may have changed its form, as its spin moved."], "host_crystal": {"space_group": "F-43m", "a_b_c_Å": {"HSE06": [4.771, 4.771, 4.771], "DD-r²SCAN": [4.773, 4.773, 4.773], "r²SCAN": [4.785, 4.785, 4.785], "HSEsol": [4.746, 4.746, 4.746]}, "volume_per_atom_Å3": {"HSE06": 13.58, "DD-r²SCAN": 13.6, "r²SCAN": 13.69, "HSEsol": 13.36}, "bulk_modulus_GPa": {"HSE06": 146, "DD-r²SCAN": 145, "r²SCAN": 140, "HSEsol": 151}, "elastic_constants_in_HSE06_GPa": {"C11": 296, "C12": 71, "C44": 160}, "band_gap_eV": {"HSE06": 1.82, "DD-r²SCAN": 1.87, "r²SCAN": 1.38, "HSEsol": 1.75}, "gap_under_pressure_meV_per_GPa": {"HSE06": -6.7, "DD-r²SCAN": -6.5, "r²SCAN": -7.0, "HSEsol": -6.1, "G₀W₀": -5.5}, "dipole_to_add_per_unit_charge_for_the_conduction_band_in_HSE06_eV": [-1.0, -1.0, -1.0, 0.0, 0.0, 0.0]}, "states": [{"charge": 0, "net_spin_μB": 0, "structure_in_HSE06": {"point_group_within_0.04_Å": "m", "in_words": "One Be has 4 As at 2.13 to 2.24 Å, and lies 0.16 Å from a site of B, which in the perfect crystal has 4 neighbours at a mean 2.07 Å. A site of B, which in the perfect crystal has 4 neighbours at a mean 2.07 Å, is empty, with 4 As at 1.92 to 2.13 Å from its middle. The largest moments, in μB, are 0.30 on As and -0.30 on As.", "nearest_atoms_Å": ["Be 1.14 -1.14 0.01", "As -0.14 0.14 -1.31", "As -2.21 2.21 -1.30", "As 0.00 -2.46 1.23", "As 2.46 0.00 1.23", "As -2.33 -0.07 1.28", "As 0.07 2.33 1.28", "As 2.41 -2.41 -1.25"]}, "Bader_charges_and_volumes_in_HSE06": "Be +1.53 e and 2.4 Å³; the perfect host's As -0.20 e and 18.5 Å³; the perfect host's B +0.20 e and 8.7 Å³", "elastic_dipole_eV": {"HSE06": [-2.7, -2.7, 14.1, -0.8, 0.8, 5.6], "DD-r²SCAN": [-1.6, -1.6, 13.5, -0.7, 0.7, 5.9]}, "relaxation_volume_Å3": {"HSE06": 3.1, "DD-r²SCAN": 3.8}, "slopes_of_the_formation_energy": {"meV_per_%_of_biaxial_strain": {"(0 0 1)": {"HSE06": 122, "DD-r²SCAN": 95}, "(0 1 0), (1 0 0)": {"HSE06": -126, "DD-r²SCAN": -126}}, "meV_per_%_of_strain_under_uniaxial_stress": {"[1 1 0]": {"HSE06": 3, "DD-r²SCAN": -14}, "[1 -1 0]": {"HSE06": 117, "DD-r²SCAN": 107}, "[1 0 -1], [0 1 1]": {"HSE06": -54, "DD-r²SCAN": -55}, "[0 1 -1], [1 0 1]": {"HSE06": -70, "DD-r²SCAN": -69}}}}, {"charge": -1, "net_spin_μB": 1, "structure_in_HSE06": {"point_group_within_0.04_Å": "m", "in_words": "One Be has 4 As at 2.13 to 2.25 Å, and lies 0.19 Å from a site of B, which in the perfect crystal has 4 neighbours at a mean 2.07 Å. A site of B, which in the perfect crystal has 4 neighbours at a mean 2.07 Å, is empty, with 4 As at 1.91 to 2.06 Å from its middle. The host's other largest moves are As by 0.33 Å. The largest moments, in μB, are 0.25 on As and 0.25 on As.", "nearest_atoms_Å": ["Be 1.13 -0.01 1.13", "As -0.15 1.32 -0.15", "As -2.18 1.31 -2.18", "As 0.03 -1.24 -2.28", "As -2.28 -1.24 0.03", "As 0.00 -1.23 2.46", "As 2.46 -1.23 0.00", "As 2.41 1.25 2.41"]}, "Bader_charges_and_volumes_in_HSE06": "Be +1.53 e and 2.5 Å³", "elastic_dipole_eV": {"HSE06": [-4.1, 14.0, -4.1, -0.5, -7.9, -0.5], "DD-r²SCAN": [-3.7, 14.5, -3.7, -0.4, -7.7, -0.4], "r²SCAN": [-3.2, 13.8, -3.2, -0.4, -7.3, -0.4], "HSEsol": [-4.7, 13.6, -4.7, -0.5, -8.0, -0.5]}, "relaxation_volume_Å3": {"HSE06": 2.1, "DD-r²SCAN": 2.6, "r²SCAN": 2.8, "HSEsol": 1.5}, "relaxation_volume_with_the_Fermi_level_at_the_conduction_band_Å3": {"HSE06": 3.2, "DD-r²SCAN": 3.7, "r²SCAN": 4.0, "HSEsol": 2.5}, "slopes_of_the_formation_energy": {"meV_per_%_of_biaxial_strain": {"(0 0 1), (1 0 0)": {"HSE06": -119, "DD-r²SCAN": -125, "r²SCAN": -121, "HSEsol": -113}, "(0 1 0)": {"HSE06": 150, "DD-r²SCAN": 140, "r²SCAN": 127, "HSEsol": 161}}, "meV_per_%_of_strain_under_uniaxial_stress": {"[1 1 0], [0 1 1]": {"HSE06": -53, "DD-r²SCAN": -57, "r²SCAN": -56, "HSEsol": -51}, "[1 -1 0], [0 1 -1]": {"HSE06": -63, "DD-r²SCAN": -66, "r²SCAN": -63, "HSEsol": -60}, "[1 0 -1]": {"HSE06": -7, "DD-r²SCAN": -9, "r²SCAN": -11, "HSEsol": -3}, "[1 0 1]": {"HSE06": 154, "DD-r²SCAN": 147, "r²SCAN": 136, "HSEsol": 161}}}}, {"charge": -2, "net_spin_μB": 0, "structure_in_HSE06": {"point_group_within_0.04_Å": "m", "in_words": "One Be has 4 As at 2.13 to 2.25 Å, and lies 0.20 Å from a site of B, which in the perfect crystal has 4 neighbours at a mean 2.07 Å. A site of B, which in the perfect crystal has 4 neighbours at a mean 2.07 Å, is empty, with 4 As at 1.86 to 2.03 Å from its middle. The host's other largest moves are As by 0.36 Å.", "nearest_atoms_Å": ["Be -1.12 -0.01 -1.12", "As 0.17 1.30 0.17", "As 2.15 1.28 2.15", "As 2.29 -1.16 -0.05", "As -0.05 -1.16 2.29", "As 0.01 -1.23 -2.46", "As -2.46 -1.23 0.01", "As -2.41 1.24 -2.41"]}, "Bader_charges_and_volumes_in_HSE06": "Be +1.53 e and 2.5 Å³", "elastic_dipole_eV": {"HSE06": [-2.7, 10.0, -2.7, 0.1, -13.4, 0.1], "DD-r²SCAN": [-2.2, 10.5, -2.2, 0.0, -13.3, 0.0], "r²SCAN": [-1.9, 10.2, -1.9, -0.1, -12.6, -0.1], "HSEsol": [-3.2, 9.5, -3.2, 0.1, -13.6, 0.1]}, "relaxation_volume_Å3": {"HSE06": 1.7, "DD-r²SCAN": 2.2, "r²SCAN": 2.4, "HSEsol": 1.1}, "relaxation_volume_with_the_Fermi_level_at_the_conduction_band_Å3": {"HSE06": 3.8, "DD-r²SCAN": 4.3, "r²SCAN": 4.7, "HSEsol": 3.1}, "slopes_of_the_formation_energy": {"meV_per_%_of_biaxial_strain": {"(0 0 1), (1 0 0)": {"HSE06": -86, "DD-r²SCAN": -93, "r²SCAN": -91, "HSEsol": -79}, "(0 1 0)": {"HSE06": 101, "DD-r²SCAN": 93, "r²SCAN": 85, "HSEsol": 111}}, "meV_per_%_of_strain_under_uniaxial_stress": {"[1 1 0], [0 1 1]": {"HSE06": -43, "DD-r²SCAN": -46, "r²SCAN": -44, "HSEsol": -39}, "[1 -1 0], [0 1 -1]": {"HSE06": -41, "DD-r²SCAN": -46, "r²SCAN": -46, "HSEsol": -38}, "[1 0 -1]": {"HSE06": -87, "DD-r²SCAN": -90, "r²SCAN": -86, "HSEsol": -84}, "[1 0 1]": {"HSE06": 186, "DD-r²SCAN": 181, "r²SCAN": 169, "HSEsol": 193}}}}], "levels": [{"transition": "(0/-1)", "above_the_valence_band_eV": {"HSE06": 0.42, "DD-r²SCAN": 0.44}, "growth_of_its_distance_from_the_valence_band_meV_per_GPa": {"HSE06": -6, "DD-r²SCAN": -7}, "growth_of_its_distance_from_the_conduction_band_meV_per_GPa": {"HSE06": 0, "DD-r²SCAN": 1}}, {"transition": "(-1/-2)", "above_the_valence_band_eV": {"HSE06": 1.06, "DD-r²SCAN": 1.08, "r²SCAN": 0.85, "HSEsol": 1.03}, "growth_of_its_distance_from_the_valence_band_meV_per_GPa": {"HSE06": -3, "DD-r²SCAN": -2, "r²SCAN": -3, "HSEsol": -3}, "growth_of_its_distance_from_the_conduction_band_meV_per_GPa": {"HSE06": -4, "DD-r²SCAN": -4, "r²SCAN": -4, "HSEsol": -4}}], "agreement_of_the_methods": "Each of the defect's volumes and slopes has 2 to 4 methods. Of the 25 that aren't close to zero, they differ on the sign of 1 (the uniaxial slope for the charge 0 on [1 1 0]), and their range is a median 15% of the largest size. They agree on the order of the charges' volumes.", "series_in_HSE06": {"hydrostatic_pressure": {"volume_change_%": [-1.5, 0.0, 1.5], "pressure_GPa": [2.26, 0.0, -2.11], "band_gap_eV": [1.804, 1.819, 1.834], "charge_0": {"change_in_formation_energy_meV": [30, 0, -50], "mean_distance_from_Be_to_its_4_nearest_As_Å": [2.164, 2.174, 2.184], "mean_distance_from_an_empty_site_of_B_to_its_neighbours_Å": [1.995, 2.041, 2.071]}, "charge_-1": {"change_in_formation_energy_meV": [23, 0, -34], "mean_distance_from_Be_to_its_4_nearest_As_Å": [2.167, 2.179, 2.191], "mean_distance_from_an_empty_site_of_B_to_its_neighbours_Å": [1.978, 1.999, 2.021]}, "charge_-2": {"change_in_formation_energy_meV": [17, 0, -28], "mean_distance_from_Be_to_its_4_nearest_As_Å": [2.17, 2.182, 2.195], "mean_distance_from_an_empty_site_of_B_to_its_neighbours_Å": [1.942, 1.962, 1.982]}, "(0/-1)_above_the_valence_band_eV": [0.417, 0.424, 0.44], "(-1/-2)_above_the_valence_band_eV": [1.054, 1.06, 1.066]}, "biaxial_strain_on_(0 0 1)_unless_another_is_named": {"strain_%": [-2.0, -1.0, 0.0, 1.0, 2.0], "stress_GPa": [-7.17, -3.45, 0.0, 3.2, 6.18], "volume_change_per_unit_strain": 1.52, "band_gap_eV": [1.547, 1.685, 1.819, 1.603, 1.396], "rise_of_the_valence_top_beyond_its_mean_slope_meV": [111, 53, 0, 99, 195], "what_spin–orbit_coupling_would_add_to_that_rise_meV": [-2, -1, 0, -33, -47], "charge_0": {"plane": ["(0 0 1)", "(0 0 1)", null, "(0 1 0)", "(0 1 0)"], "change_in_formation_energy_meV": [-495, -217, 0, -144, -318], "mean_distance_from_Be_to_its_4_nearest_As_Å": [2.154, 2.165, 2.174, 2.189, 2.202], "mean_distance_from_an_empty_site_of_B_to_its_neighbours_Å": [1.975, 1.996, 2.041, 2.042, 2.066]}, "charge_-1": {"plane": ["(0 1 0)", "(0 1 0)", null, "(0 0 1)", "(0 0 1)"], "change_in_formation_energy_meV": [-492, -224, 0, -231, -481], "mean_distance_from_Be_to_its_4_nearest_As_Å": [2.156, 2.167, 2.179, 2.191, 2.204], "mean_distance_from_an_empty_site_of_B_to_its_neighbours_Å": [1.962, 1.98, 1.999, 2.022, 2.046]}, "charge_-2": {"plane": ["(0 1 0)", "(0 1 0)", null, "(0 0 1)", "(0 0 1)"], "change_in_formation_energy_meV": [-488, -224, 0, -308, -648], "mean_distance_from_Be_to_its_4_nearest_As_Å": [2.158, 2.17, 2.182, 2.193, 2.2], "mean_distance_from_an_empty_site_of_B_to_its_neighbours_Å": [1.93, 1.945, 1.962, 1.986, 2.013]}, "(0/-1)_above_the_valence_band_eV": [0.427, 0.417, 0.424, 0.337, 0.261], "(-1/-2)_above_the_valence_band_eV": [1.064, 1.06, 1.06, 0.982, 0.893]}, "uniaxial_stress_along_[1 1 0]_unless_another_is_named": {"strain_%": [-1.0, 0.0, 1.0], "stress_GPa": [-3.36, 0.0, 3.17], "volume_change_per_unit_strain": 0.75, "band_gap_eV": [1.709, 1.819, 1.705], "rise_of_the_valence_top_beyond_its_mean_slope_meV": [70, 0, 48], "what_spin–orbit_coupling_would_add_to_that_rise_meV": [-26, 0, -14], "charge_0": {"direction": ["[1 -1 0]", null, "[0 1 -1]"], "change_in_formation_energy_meV": [-128, 0, -79], "mean_distance_from_Be_to_its_4_nearest_As_Å": [2.17, 2.174, 2.181], "mean_distance_from_an_empty_site_of_B_to_its_neighbours_Å": [2.03, 2.041, 2.053]}, "charge_-1": {"direction": ["[1 0 1]", null, "[1 -1 0]"], "change_in_formation_energy_meV": [-236, 0, -120], "mean_distance_from_Be_to_its_4_nearest_As_Å": [2.174, 2.179, 2.186], "mean_distance_from_an_empty_site_of_B_to_its_neighbours_Å": [1.991, 1.999, 2.012]}, "charge_-2": {"direction": ["[1 0 1]", null, "[1 0 -1]"], "change_in_formation_energy_meV": [-339, 0, -188], "mean_distance_from_Be_to_its_4_nearest_As_Å": [2.176, 2.182, 2.189], "mean_distance_from_an_empty_site_of_B_to_its_neighbours_Å": [1.955, 1.962, 1.972]}, "(0/-1)_above_the_valence_band_eV": [0.316, 0.424, 0.382], "(-1/-2)_above_the_valence_band_eV": [0.957, 1.06, 0.993]}}, "run_times": ["r²SCAN relaxation and search for lower states of the perfect supercell, in the DFT code (256 atoms): 276 s on 16 vCPUs (AMD EPYC).", "r²SCAN relaxation, in the DFT code, 5 runs (255 atoms): 208 to 1,143 s each on 16 vCPUs (AMD EPYC 9755, Intel Xeon 6975P-C).", "HSE06 relaxation and search for lower states of the perfect supercell, in the DFT code (256 atoms): 41 s on one H200.", "HSE06 relaxation, in the DFT code, 6 runs (255 atoms): 19 to 30 s each on one H100.", "HSE06 relaxation and search for lower states, in the DFT code, 4 runs (255 atoms): 51 to 171 s each on one H100.", "HSE06 relaxations and searches for lower states under strain of the perfect supercell, in the DFT code, 3 runs (256 atoms): 72 to 138 s each on one H200.", "HSE06 relaxations and searches for lower states under strain of the perfect supercell, in the DFT code, 4 runs (256 atoms): 84 to 144 s each on one H100.", "HSE06 relaxations and searches for lower states under strain, in the DFT code, 3 runs (255 atoms): 339 to 534 s each on one H100.", "r²SCAN relaxation, in the DFT code, 2 runs (255 atoms): 219 to 284 s each on 8 vCPUs (AMD EPYC 9755).", "DD-r²SCAN relaxation and search for lower states of the perfect supercell, in the DFT code (256 atoms): 54 s on one H200.", "DD-r²SCAN relaxation and search for lower states, in the DFT code, 3 runs (255 atoms): 69 to 91 s each on one H100.", "r²SCAN relaxation and search for lower states, in the DFT code, 3 runs (255 atoms): 541 to 1,538 s each on 16 vCPUs (AMD EPYC 9755, Intel Xeon 6975P-C).", "HSEsol relaxation and search for lower states of the perfect supercell, in the DFT code (256 atoms): 88 s on one H100.", "HSEsol relaxation and search for lower states, in the DFT code, 3 runs (255 atoms): 89 to 185 s each on one H100."]}